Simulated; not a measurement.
{"property": "how strain changes a point defect's energies", "host": "wurtzite GaN", "formula": "GaN", "defect": "Re on a site of Ga", "symbol": "Re_Ga", "method": "Plane-wave PAW DFT, in a supercell of 300 sites with one k-point at Γ, Gaussian smearing of 0.01 eV and no symmetry, at 0 K and without vibrations, dispersion or spin–orbit coupling. Each charge starts from its own lowest site, structure and spin, which a search of many sites, rebonded shapes and random moves had found in r²SCAN and HSE06, without strain. HSE06 relaxed the atoms to 0.005 eV/Å without strain, and to 0.01 at each strain of the series. DD-r²SCAN, r²SCAN and HSEsol each moved the atoms again, without strain. Each method has its own lattice and elastic constants, and its cutoff's middle is 510 eV in HSE06, 570 eV in DD-r²SCAN, 570 eV in r²SCAN and 570 eV in HSEsol. DD-r²SCAN is a dielectric-dependent global hybrid on r²SCAN, whose 18.4% of exact exchange is the inverse of r²SCAN's optical permittivity. G₀W₀ gives only the slope of the host's gap, on r²SCAN's orbitals and lattice and among 6×6×2 k-points, and warned that its gap or screening isn't converged. Each relaxed cell was searched for lower electronic states, with an open shell's net spin held. A strained one starts from the unstrained structure and magnetic order, so another form may come lower under strain. Dipoles come from the stress less the perfect supercell's, averaged over the defect's own symmetry. Charged formation energies have Kumagai and Oba's correction, with r²SCAN's static permittivity and its slope in the strain. Their dipoles take the band edge's own slope, in place of the program's estimated offset.", "known_error": "Against measurements, and as a share of their mean size, HSE06 missed the volumes of 12 dopants in Si, Ge, GaAs and diamond by 20% on average, the pressure shifts of 16 levels in Si, Ge, GaAs and InP by 19%, and the traceless dipoles of 6 defects in Si and diamond by 26%, with every clear sign right. Most of those levels' shifts are largely the band's own. No other host was checked, and so no oxide or nitride.", "definitions": "Strain and stress are positive in tension. The conventional cell's a lies along x and its b in the plane of x and y, and tensors are listed as xx, yy, zz, yz, xz and xy. The elastic dipole is minus the formation energy's slope in the strain, with the atoms' chemical potentials fixed. The relaxation volume is that energy's slope in the pressure, where 1 Å³ is 6.24 meV/GPa. It's the crystal's change of volume at a fixed number of sites. An atom's listed neighbours are only its nearest, and may leave out bonds that are over about a tenth longer. A charged defect's values depend on where its electrons go, and have the Fermi level tied to the valence band's top unless they name the conduction band. Where a strain splits either edge, dipoles and slopes take its mean, while the series takes the highest valence state and the lowest conduction one. Under biaxial strain the crystal is a film on the named plane with a free face, and under uniaxial stress a bar along the named direction with free sides, both by linear elasticity. Slopes are for the printed orientation under each equivalent plane or direction. The series takes at each sign the one that lowers the energy most, as if the defect could turn. Each charge is oriented and turned by itself, so the difference of two charges' printed slopes needn't be a level's. The values hold only for the printed form and its copies under the host's symmetry. Any form on an unlike site or along an unlike bond (basal instead of along c, or the reverse) wasn't strained, though it can lie close in energy and have slopes of the other sign.", "notes": ["By the search it can also take the charge +3 and +4, at which it wasn't strained.", "r²SCAN has no value for the charge 0, since a carrier spread over the supercell."], "host_crystal": {"space_group": "P6_3mc", "a_b_c_Å": {"HSE06": [3.185, 3.185, 5.178], "DD-r²SCAN": [3.171, 3.171, 5.157], "r²SCAN": [3.184, 3.184, 5.184], "HSEsol": [3.162, 3.162, 5.143]}, "volume_per_atom_Å3": {"HSE06": 11.37, "DD-r²SCAN": 11.23, "r²SCAN": 11.38, "HSEsol": 11.13}, "bulk_modulus_GPa": {"HSE06": 199, "DD-r²SCAN": 209, "r²SCAN": 196, "HSEsol": 210}, "elastic_constants_in_HSE06_GPa": {"C11": 368, "C12": 134, "C13": 96, "C33": 402, "C44": 101, "C66": 117}, "band_gap_eV": {"HSE06": 3.22, "DD-r²SCAN": 3.81, "r²SCAN": 2.37, "HSEsol": 3.33}, "gap_under_pressure_meV_per_GPa": {"HSE06": 38.6, "DD-r²SCAN": 37.6, "r²SCAN": 35.7, "HSEsol": 36.7, "G₀W₀": 46.2}, "dipole_to_add_per_unit_charge_for_the_conduction_band_in_HSE06_eV": [5.9, 5.9, 11.2, 0.0, 0.0, 0.0]}, "states": [{"charge": 2, "net_spin_μB": 2, "structure_in_HSE06": {"point_group_within_0.04_Å": "3m", "in_words": "One Re has 4 N at 1.91 to 1.94 Å, and lies on a site of Ga, which in the perfect crystal has 4 neighbours at a mean 1.95 Å. The largest moments, in μB, are 1.34 on Re and 0.10 on N.", "nearest_atoms_Å": ["Re 0.00 0.00 0.00", "N 1.58 -0.91 -0.56", "N 0.00 1.82 -0.56", "N -1.58 -0.91 -0.56", "N 0.00 0.00 1.94"]}, "Bader_charges_and_volumes_in_HSE06": "Re +2.02 e and 13.2 Å³; the perfect host's Ga +1.69 e and 9.1 Å³; the perfect host's N -1.69 e and 13.7 Å³", "elastic_dipole_eV": {"HSE06": [9.4, 9.4, 1.4, 0.0, 0.0, 0.0], "DD-r²SCAN": [10.0, 10.0, 1.6, 0.0, 0.0, 0.0], "r²SCAN": [10.2, 10.2, 2.0, 0.0, 0.0, 0.0], "HSEsol": [9.9, 9.9, 1.2, 0.0, 0.0, 0.0]}, "relaxation_volume_Å3": {"HSE06": 5.4, "DD-r²SCAN": 5.5, "r²SCAN": 6.1, "HSEsol": 5.3}, "relaxation_volume_with_the_Fermi_level_at_the_conduction_band_Å3": {"HSE06": 17.8, "DD-r²SCAN": 17.6, "r²SCAN": 17.5, "HSEsol": 17.1}, "slopes_of_the_formation_energy": {"meV_per_%_of_biaxial_strain": {"(0 0 1)": {"HSE06": -181, "DD-r²SCAN": -191, "r²SCAN": -194, "HSEsol": -191}}, "meV_per_%_of_strain_under_uniaxial_stress": {"[1 0 0], [1 1 0], [0 1 0]": {"HSE06": -61, "DD-r²SCAN": -64, "r²SCAN": -66, "HSEsol": -64}}}}, {"charge": 1, "net_spin_μB": 1, "structure_in_HSE06": {"point_group_within_0.04_Å": "m", "in_words": "One Re has 4 N at 1.93 to 2.04 Å, and lies 0.17 Å from a site of Ga, which in the perfect crystal has 4 neighbours at a mean 1.95 Å. The largest moments, in μB, are 0.72 on Re.", "nearest_atoms_Å": ["Re 0.00 0.00 0.00", "N 1.66 -0.86 -0.49", "N -1.66 -0.86 -0.49", "N 0.00 1.93 -0.49", "N 0.00 0.09 2.04"]}, "Bader_charges_and_volumes_in_HSE06": "Re +1.72 e and 14.3 Å³", "elastic_dipole_eV": {"HSE06": [7.9, 6.5, 0.8, 0.1, 0.0, 0.0], "DD-r²SCAN": [8.6, 7.1, 1.0, 0.1, 0.0, 0.0], "r²SCAN": [8.4, 7.1, 1.4, 0.1, 0.0, 0.0], "HSEsol": [8.3, 6.9, 0.5, 0.2, 0.0, 0.0]}, "relaxation_volume_Å3": {"HSE06": 4.1, "DD-r²SCAN": 4.2, "r²SCAN": 4.6, "HSEsol": 4.0}, "relaxation_volume_with_the_Fermi_level_at_the_conduction_band_Å3": {"HSE06": 10.3, "DD-r²SCAN": 10.3, "r²SCAN": 10.3, "HSEsol": 9.9}, "slopes_of_the_formation_energy": {"meV_per_%_of_biaxial_strain": {"(0 0 1)": {"HSE06": -141, "DD-r²SCAN": -152, "r²SCAN": -149, "HSEsol": -150}}, "meV_per_%_of_strain_under_uniaxial_stress": {"[1 0 0]": {"HSE06": -57, "DD-r²SCAN": -61, "r²SCAN": -59, "HSEsol": -60}, "[1 1 0], [0 1 0]": {"HSE06": -43, "DD-r²SCAN": -46, "r²SCAN": -46, "HSEsol": -45}}}}, {"charge": 0, "net_spin_μB": 0, "structure_in_HSE06": {"point_group_within_0.1_Å": "3m", "in_words": "One Re has 4 N at 2.00 to 2.12 Å, and lies 0.21 Å from a site of Ga, which in the perfect crystal has 4 neighbours at a mean 1.95 Å.", "nearest_atoms_Å": ["Re 0.00 0.00 0.00", "N -1.69 0.97 -0.46", "N 0.00 -1.95 -0.46", "N 1.68 0.97 -0.46", "N 0.00 0.00 2.12"]}, "Bader_charges_and_volumes_in_HSE06": "Re +1.38 e and 15.6 Å³", "elastic_dipole_eV": {"HSE06": [6.6, 6.6, 2.4, 0.0, 0.0, 0.0], "DD-r²SCAN": [7.2, 7.2, 2.8, 0.0, 0.0, 0.0], "HSEsol": [6.7, 6.7, 1.9, 0.0, 0.0, 0.0]}, "relaxation_volume_Å3": {"HSE06": 4.2, "DD-r²SCAN": 4.4, "HSEsol": 3.9}, "slopes_of_the_formation_energy": {"meV_per_%_of_biaxial_strain": {"(0 0 1)": {"HSE06": -120, "DD-r²SCAN": -130, "HSEsol": -125}}, "meV_per_%_of_strain_under_uniaxial_stress": {"[1 0 0], [1 1 0], [0 1 0]": {"HSE06": -41, "DD-r²SCAN": -44, "HSEsol": -42}}}}], "levels": [{"transition": "(+2/+1)", "above_the_valence_band_eV": {"HSE06": 2.01, "DD-r²SCAN": 2.28, "r²SCAN": 1.61, "HSEsol": 1.96}, "growth_of_its_distance_from_the_valence_band_meV_per_GPa": {"HSE06": -8, "DD-r²SCAN": -8, "r²SCAN": -9, "HSEsol": -8}, "growth_of_its_distance_from_the_conduction_band_meV_per_GPa": {"HSE06": 47, "DD-r²SCAN": 45, "r²SCAN": 45, "HSEsol": 45}}, {"transition": "(+1/0)", "above_the_valence_band_eV": {"HSE06": 2.86, "DD-r²SCAN": 3.12, "HSEsol": 2.83}, "growth_of_its_distance_from_the_valence_band_meV_per_GPa": {"HSE06": 1, "DD-r²SCAN": 1, "HSEsol": -1}, "growth_of_its_distance_from_the_conduction_band_meV_per_GPa": {"HSE06": 38, "DD-r²SCAN": 37, "HSEsol": 37}}], "agreement_of_the_methods": "Each of the defect's volumes and slopes has 3 to 4 methods. Of the 15 that aren't close to zero, they agree on every sign, and their range is a median 7% of the largest size. They agree on the order of the charges' volumes.", "series_in_HSE06": {"hydrostatic_pressure": {"volume_change_%": [-1.5, 0.0, 1.5], "pressure_GPa": [3.09, 0.0, -2.88], "band_gap_eV": [3.341, 3.225, 3.11], "charge_+2": {"change_in_formation_energy_meV": [102, 0, -98], "the_same_at_the_conduction_band_meV": [334, 0, -328], "mean_distance_from_Re_to_its_4_nearest_N_Å": [1.912, 1.917, 1.921]}, "charge_+1": {"change_in_formation_energy_meV": [78, 0, -74], "the_same_at_the_conduction_band_meV": [194, 0, -189], "mean_distance_from_Re_to_its_4_nearest_N_Å": [1.968, 1.973, 1.978]}, "charge_0": {"change_in_formation_energy_meV": [79, 0, -77], "mean_distance_from_Re_to_its_4_nearest_N_Å": [2.024, 2.03, 2.035]}, "(+2/+1)_above_the_valence_band_eV": [1.987, 2.012, 2.036], "(+1/0)_above_the_valence_band_eV": [2.859, 2.858, 2.856]}, "biaxial_strain_on_(0 0 1)": {"strain_%": [-2.0, -1.0, 0.0, 1.0, 2.0], "stress_GPa": [-9.77, -4.71, 0.0, 4.37, 8.4], "volume_change_per_unit_strain": 1.52, "band_gap_eV": [3.321, 3.282, 3.225, 3.094, 2.944], "rise_of_the_valence_top_beyond_its_mean_slope_meV": [15, 4, 0, 62, 137], "charge_+2": {"change_in_formation_energy_meV": [379, 186, 0, -60, -100], "the_same_at_the_conduction_band_meV": [571, 300, 0, -322, -662], "mean_distance_from_Re_to_its_4_nearest_N_Å": [1.906, 1.911, 1.917, 1.923, 1.928]}, "charge_+1": {"change_in_formation_energy_meV": [294, 144, 0, -79, -145], "the_same_at_the_conduction_band_meV": [390, 201, 0, -210, -426], "mean_distance_from_Re_to_its_4_nearest_N_Å": [1.959, 1.966, 1.973, 1.98, 1.987]}, "charge_0": {"change_in_formation_energy_meV": [246, 122, 0, -118, -232], "mean_distance_from_Re_to_its_4_nearest_N_Å": [2.013, 2.021, 2.03, 2.038, 2.045]}, "(+2/+1)_above_the_valence_band_eV": [1.927, 1.97, 2.012, 1.993, 1.966], "(+1/0)_above_the_valence_band_eV": [2.81, 2.835, 2.858, 2.819, 2.771]}, "uniaxial_stress_along_[1 0 0]_unless_another_is_named": {"strain_%": [-1.0, 0.0, 1.0], "stress_GPa": [-3.15, 0.0, 3.02], "volume_change_per_unit_strain": 0.52, "band_gap_eV": [3.206, 3.225, 3.166], "rise_of_the_valence_top_beyond_its_mean_slope_meV": [39, 0, 36], "charge_+2": {"change_in_formation_energy_meV": [138, 0, 8], "the_same_at_the_conduction_band_meV": [100, 0, -110], "mean_distance_from_Re_to_its_4_nearest_N_Å": [1.915, 1.917, 1.919]}, "charge_+1": {"direction": ["[1 1 0]", null, "[1 0 0]"], "change_in_formation_energy_meV": [79, 0, -22], "the_same_at_the_conduction_band_meV": [60, 0, -81], "mean_distance_from_Re_to_its_4_nearest_N_Å": [1.971, 1.973, 1.975]}, "charge_0": {"change_in_formation_energy_meV": [40, 0, -42], "mean_distance_from_Re_to_its_4_nearest_N_Å": [2.027, 2.03, 2.032]}, "(+2/+1)_above_the_valence_band_eV": [1.953, 2.012, 1.982], "(+1/0)_above_the_valence_band_eV": [2.818, 2.858, 2.838]}}, "run_times": ["HSE06 relaxation and search for lower states of the perfect supercell, in the DFT code (300 atoms): 44 s on one H100.", "HSE06 relaxation and search for lower states, in the DFT code, 3 runs (300 atoms): 1,637 to 4,038 s each on 32 vCPUs (Intel Xeon).", "HSE06 relaxations and searches for lower states under strain of the perfect supercell, in the DFT code, 4 runs (300 atoms): 83 to 145 s each on one H200.", "HSE06 relaxations and searches for lower states under strain, in the DFT code, 3 runs (300 atoms): 316 to 779 s each on one H100.", "DD-r²SCAN relaxation and search for lower states of the perfect supercell, in the DFT code (300 atoms): 58 s on one H200.", "DD-r²SCAN relaxation and search for lower states, in the DFT code, 3 runs (300 atoms): 66 to 257 s each on one H100.", "r²SCAN relaxation and search for lower states of the perfect supercell, in the DFT code (300 atoms): 103 s on 32 vCPUs (AMD EPYC).", "r²SCAN relaxation and search for lower states, in the DFT code, 3 runs (300 atoms): 148 to 1,024 s each on 32 vCPUs (AMD EPYC, Intel Xeon).", "HSEsol relaxation and search for lower states of the perfect supercell, in the DFT code (300 atoms): 53 s on one H200.", "HSEsol relaxation and search for lower states, in the DFT code, 3 runs (300 atoms): 74 to 128 s each on one H100."]}